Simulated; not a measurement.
{"film": "amorphous In–Ga–Zn oxide (In:Ga:Zn = 2:3:1)", "defect": "an added N₂ molecule", "series": "N₂ molecules in amorphous In–Ga–Zn oxide (In:Ga:Zn = 2:3:1), from site to site", "method": "Plane-wave PAW DFT in our DFT code, at the one k-point (¼, ¼, ¼) and at the film's own fixed lattice. r²SCAN found the structures, with the middle of a smooth cutoff at 330 eV in the searches and then at 540 eV. HSE06, DD-PBE0 and HISS are single points at those structures, at 510 eV. DD-PBE0 has 1/ε∞ = 0.282 of exact exchange, by the film's calculated ε∞, and HISS is a double range-separated hybrid. An even number of electrons was relaxed without spin, and then tested for a lower magnetic state in r²SCAN, but not in the hybrids. \"HSE06, relaxed\" is no single point, but has each structure converged again in HSE06. At each charge DFT relaxed starting structures about the site. Where a first round of those gave a form of the wanted sort, with an even number of electrons, a learned potential proposed more. The lowest form of that sort was taken, which needn't be the lowest in the cell. Where hops were searched, it then settled, step by step, into any lower minimum that it reaches with its charge kept, either over less than 0.2 eV or, if that minimum is no hop away, by a way no higher than its lowest hop. The film wasn't annealed about it. Only whole, neutral N₂ was searched. The first starts lay within about 3.5 Å of the chosen O, and were followed wherever they relaxed to. No dispersion correction was added, which would lower a molecule's energy in the film. Its turning and rattling are treated as harmonic vibrations, which is crude in a wide void. A formation energy counts from the free molecule at rest. The edges are from a 2×2×2 mesh through Γ. Electrons that spread over more than a quarter of the atoms are the band's, and give no value. Atoms' charges and spins, lengths and harmonic wavenumbers are r²SCAN's, the last with all but the defect's own atoms held. A free energy adds the ideal gases, those atoms' modes and an O₂'s spin states, less the chosen O's three modes for each O of the film that those atoms include or replace, and no other change in the film's vibrations or edges. To see whether the glass itself had relaxed, each of r²SCAN's forms was undone and relaxed, which can miss a gain. A form one hop away wasn't, and may include one. It's the end of a hop that was recorded, and others may end lower. In, Ga and Zn count as bonded to O, F or N within 2.65, 2.35 and 2.5 Å, and to Cl within 0.35 more. Two anions are bonded within 2.1 Å, or 2.3 with Cl. A metal's count of O leaves out an added O₂. Its bond to O is broken or made if it passes that length by 0.15 Å on both sides. Coordinates are in Å from the middle of the defect's anions, or from the O that has most of a lone hole, as are a form's distances to the chosen site and to other forms. The film's change leaves out any atom that is added or taken out, with its bonds.", "film's_making": "The film is modelled by 8 cubic, periodic and stoichiometric cells of 174 atoms, with no surface and no hydrogen of their own. A learned potential cooled each from a melt, at 10 K/ps from 1,900 to 700 K, at no pressure. r²SCAN relaxed the cells to zero pressure, though a cube keeps a shear stress of about 1 GPa, and aged them: it put a vacancy (neutral, and +2) or a proton at each O, or a hydride beside each metal atom, relaxed, undid that and relaxed again, and kept any form that was over 0.04 eV lower with no O–O or metal–metal bond. A wider search can still find lower ones. A sputtered or ALD film isn't made so, and its structure may differ.", "known_errors": "At 30 sites of ten such defects in three compositions, r²SCAN's search was repeated with up to twice the starts and other random shakes. Of their 55 forms, 51 kept their energy within 0.05 eV. The other four differed by 0.3 to 0.5 eV (20 to 35% of r²SCAN's mean gap), two each way, so a search can miss a lower form. In cells four times as large, relaxed again in r²SCAN at the lower cutoff and with no new search, 55 formation energies moved by 0.13 eV, and 39 levels by 0.12 (root mean squares; both about 9% of that gap). Those of charged added O, of two holes and of two trapped electrons moved by up to 0.5. At the same structures, 16 r²SCAN levels differed in VASP by 0.04 eV, and 47 formation energies by 0.08 (root mean squares; 3 and 6% of that gap).", "lab_check": "No energy or level of this defect in an amorphous film was compared with a measurement, so those and their trends with composition are unchecked.", "cell": {"atoms": "In24 Ga36 Zn12 O102", "side_Å": 12.95, "film's_density_g/cm³": 5.81}, "site": "cell 3, site 113, an O that was chosen beside its cell's widest void", "cell's_gap_eV": {"r²SCAN": 1.6, "HSE06": 2.73, "DD-PBE0": 3.75, "HISS": 3.66, "HSE06, relaxed": 2.84}, "charges": [{"charge": "0", "starting_structures": "27", "it_is": "an N₂ molecule", "bonds": ["N–N at 1.096 Å"], "its_anions": [{"atom": "N", "its_metals_(and_how_many_O_each_has)": "none", "Bader_charge_e": -0.05}, {"atom": "N", "its_metals_(and_how_many_O_each_has)": "none", "Bader_charge_e": -0.03}], "from_the_chosen_site_Å": 2.43, "film's_change": {"furthest_move": "O by 0.42 Å"}, "atoms_within_3.5_Å_xyz": "N 0.45 -0.29 -0.11; N -0.45 0.29 0.11; O -1.11 -1.93 1.62; In -0.77 -1.32 -2.31; O 1.57 -0.36 2.27; Ga 1.53 1.47 1.83; O -1.04 0.77 -2.48; O 2.32 1.72 0.12; O -2.38 -1.65 -0.94; O 1.30 -0.80 -2.71; O -0.10 2.38 2.07; Ga 0.45 -1.79 2.57; O -0.07 -3.07 -1.30; O 0.07 3.33 -0.76; Ga -0.99 3.22 0.69; Zn 2.73 0.42 -2.12; O -2.59 2.33 0.18; Zn -2.57 1.56 -1.78", "its_own_atoms'_wavenumbers_cm⁻¹": [2374, 280, 232, 181, 143, 84], "formation_energy_eV": {"r²SCAN": 0.95, "HSE06": 1.33, "DD-PBE0": 1.29, "HISS": 1.19, "HSE06, relaxed": 1.34}, "to_add_for_a_free_energy_eV": {"against": "1 bar of N₂", "100 °C": 0.59}}], "note_on_the_runs": "A run of rough relaxations has up to four, with the time of all and the steps of the longest.", "run_times": ["rough r²SCAN relaxations of a search, in our DFT code, 8 runs (174 to 176 atoms): 93 to 951 s each on 4 vCPUs (AMD EPYC).", "relaxations with a learned potential, and not DFT (176 atoms): 8 s on one shared H100.", "r²SCAN relaxation and single point, in our DFT code, 2 runs (174 to 176 atoms): 216 to 290 s each on 8 vCPUs (AMD EPYC).", "single points in HSE06, DD-PBE0, HISS, with the search for lower states, in our DFT code (176 atoms): 731 s on 16 vCPUs (AMD EPYC).", "HSE06 relaxation and single point, in our DFT code (176 atoms): 771 s on 16 vCPUs (AMD EPYC).", "r²SCAN force constants by finite differences, in our DFT code, 2 runs (174 to 176 atoms): 332 to 1,118 s each on 8 vCPUs (Intel Xeon).", "the molecule N₂ in each method, with its modes, in our DFT code (2 atoms): 356 s on 8 vCPUs (Intel Xeon).", "rough r²SCAN relaxations of a search, in our DFT code (174 atoms): 38 s on 8 vCPUs (AMD EPYC).", "single points in HSE06, DD-PBE0, HISS, with the search for lower states, in our DFT code (174 atoms): 43 s on one H100.", "HSE06 relaxation and single point, in our DFT code (174 atoms): 25 s on one H100.", "single points in r²SCAN, HSE06, DD-PBE0, HISS, with the search for lower states, in our DFT code (174 atoms): 139 s on one H100.", "single points in HSE06, with the search for lower states, in our DFT code (174 atoms): 41 s on one H100."]}